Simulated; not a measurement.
{"material": "amorphous La₆₂Al₂₂Si₁₆ oxide", "family": "silicate, aluminate and oxynitride glasses", "design": {"Al": 22, "Mg": 0, "Sr": 0, "La": 62, "Y": 0, "Sc": 0, "Ta": 0, "Ti": 0, "nitrogen": 0}, "nominal_atomic_percent": {"La": 24.03, "Al": 8.53, "Si": 6.2, "O": 61.24}, "method": "One small cell of this glass, which a learned potential quenched from the melt. r²SCAN in the DFT code relaxed the atoms without spin, in a cell whose volume the potential had set, and HSE06 was run on the result. A gap lies between a cell's highest filled and lowest empty levels at Γ, so tail and defect states count. The formation energy is from the elements' crystals and O₂ and N₂ molecules, with no correction. The quench is many orders of magnitude faster than any real melt's, and the glass has no hydrogen or pores, so a deposited film may be denser or lighter. This composition may crystallise or unmix when it is really melted.", "check_against_measurements": "None of these values has been checked against measurements.", "atoms_in_the_cell": {"Al": 7, "La": 19, "O": 49, "Si": 5}, "shows_crystalline_order": false, "formation_energy_ev_per_atom": -3.46, "r2scan_gap_ev": 4.329, "hse06_gap_ev": 5.36, "relaxation": {"converged": true, "steps": 5, "energy_change_ev": -0.087, "largest_force_left_ev_per_angstrom": 0.057}, "structure_from_the_learned_potential": {"cubic_cell_side_angstrom": 10.692, "positions_angstrom": {"Al": [[9.764, 1.219, 4.271], [7.808, 7.969, 1.538], [4.918, 4.247, 1.429], [9.504, 4.041, 5.155], [6.399, 8.83, 9.908], [4.901, 7.493, 1.346], [7.746, 4.569, 1.741]], "La": [[5.267, 0.47, 8.056], [5.926, 2.22, 4.187], [0.495, 3.047, 2.099], [9.637, 6.958, 4.119], [10.2, 6.336, 0.343], [4.386, 0.382, 1.453], [0.958, 9.529, 6.506], [5.59, 4.047, 8.754], [2.539, 8.563, 10.058], [1.04, 5.842, 7.633], [2.636, 6.802, 3.28], [8.277, 7.287, 7.519], [4.496, 7.542, 7.169], [8.625, 1.07, 7.229], [6.282, 5.812, 4.802], [7.018, 9.682, 4.135], [7.884, 1.519, 0.532], [2.065, 1.549, 9.438], [0.459, 9.832, 2.22]], "O": [[8.467, 5.313, 5.688], [9.696, 0.589, 10.042], [1.31, 3.614, 10.389], [3.439, 4.98, 7.619], [1.822, 6.162, 10.074], [9.762, 1.108, 2.531], [0.962, 1.417, 7.093], [10.661, 8.771, 10.656], [8.845, 8.861, 2.622], [6.321, 10.514, 10.455], [4.529, 2.718, 2.206], [2.32, 7.811, 7.811], [3.648, 5.624, 5.149], [7.139, 2.094, 8.656], [4.086, 2.324, 8.572], [6.741, 0.853, 2.485], [7.576, 7.744, 5.18], [5.225, 3.731, 5.994], [2.65, 3.157, 5.762], [9.43, 9.473, 8.128], [10.663, 7.393, 6.167], [6.93, 4.18, 3.253], [4.64, 8.254, 4.79], [2.184, 9.242, 4.315], [3.68, 10.537, 9.806], [1.083, 10.125, 8.874], [9.164, 3.741, 1.119], [9.834, 6.128, 8.842], [3.891, 4.455, 10.649], [7.876, 8.04, 10.485], [0.151, 3.789, 6.35], [6.203, 6.018, 7.393], [6.209, 8.334, 2.131], [6.723, 0.603, 5.986], [6.48, 4.113, 0.558], [3.403, 8.387, 1.672], [1.955, 5.008, 1.736], [9.625, 10.44, 5.186], [6.288, 8.876, 8.14], [4.738, 5.905, 2.141], [10.319, 4.634, 3.716], [8.233, 6.276, 1.896], [0.573, 7.448, 2.45], [4.456, 0.056, 3.902], [8.757, 2.431, 5.079], [5.015, 7.736, 10.293], [3.587, 10.025, 6.413], [1.916, 0.743, 1.204], [0.719, 1.926, 4.5]], "Si": [[3.714, 9.63, 4.822], [1.156, 2.541, 5.957], [2.325, 4.813, 0.152], [3.716, 4.332, 6.151], [10.264, 9.868, 9.485]]}}, "structure_relaxed_by_dft": {"cubic_cell_side_angstrom": 10.692, "positions_angstrom": {"Al": [[9.783, 1.228, 4.263], [7.783, 7.974, 1.52], [4.924, 4.254, 1.445], [9.499, 4.038, 5.15], [6.384, 8.823, 9.902], [4.886, 7.491, 1.346], [7.76, 4.567, 1.767]], "La": [[5.277, 0.483, 8.078], [5.898, 2.214, 4.192], [0.545, 3.045, 2.118], [9.625, 6.95, 4.101], [10.19, 6.299, 0.364], [4.38, 0.373, 1.459], [0.98, 9.525, 6.51], [5.6, 4.068, 8.776], [2.516, 8.567, 10.064], [1.043, 5.834, 7.646], [2.616, 6.809, 3.305], [8.264, 7.284, 7.513], [4.505, 7.541, 7.176], [8.601, 1.069, 7.214], [6.267, 5.813, 4.775], [7.009, 9.679, 4.114], [7.882, 1.504, 0.548], [2.067, 1.553, 9.424], [0.439, 9.838, 2.196]], "O": [[8.459, 5.313, 5.668], [9.665, 0.558, 10.031], [1.339, 3.606, 10.418], [3.449, 4.982, 7.637], [1.805, 6.155, 10.077], [9.781, 1.136, 2.521], [0.985, 1.428, 7.078], [10.635, 8.765, 10.645], [8.819, 8.885, 2.589], [6.316, 10.513, 10.456], [4.497, 2.737, 2.219], [2.306, 7.816, 7.806], [3.65, 5.627, 5.173], [7.107, 2.096, 8.654], [4.105, 2.342, 8.619], [6.747, 0.875, 2.493], [7.564, 7.743, 5.179], [5.227, 3.729, 6.007], [2.661, 3.168, 5.773], [9.442, 9.464, 8.108], [0.009, 7.364, 6.138], [6.95, 4.152, 3.279], [4.616, 8.22, 4.77], [2.181, 9.251, 4.297], [3.665, 10.522, 9.808], [1.082, 10.129, 8.883], [9.199, 3.792, 1.117], [9.825, 6.134, 8.855], [3.905, 4.504, 10.667], [7.848, 8.008, 10.468], [0.159, 3.8, 6.336], [6.224, 6.029, 7.394], [6.188, 8.381, 2.093], [6.735, 0.578, 5.981], [6.494, 4.09, 0.587], [3.385, 8.371, 1.679], [1.971, 5.028, 1.748], [9.663, 10.436, 5.149], [6.286, 8.869, 8.136], [4.779, 5.915, 2.177], [10.322, 4.636, 3.714], [8.208, 6.284, 1.926], [0.563, 7.449, 2.434], [4.482, 0.022, 3.894], [8.767, 2.42, 5.083], [4.993, 7.74, 10.29], [3.606, 10.004, 6.394], [1.902, 0.724, 1.191], [0.734, 1.948, 4.483]], "Si": [[3.717, 9.609, 4.807], [1.163, 2.555, 5.943], [2.331, 4.823, 0.168], [3.728, 4.339, 6.172], [10.262, 9.856, 9.468]]}}, "run_times": ["a learned potential's quench at 7 K/ps in LAMMPS, 4 melts to a run, 4 runs (400 atoms): 2,825 to 2,865 s each on 4 vCPUs (AMD EPYC).", "a learned potential's quench of 6 small cells in LAMMPS (80 atoms): 199 s on 4 vCPUs (AMD EPYC).", "r²SCAN relaxation, 6 runs (80 atoms): 41 to 93 s each on 16 vCPUs (Intel Xeon).", "r²SCAN single point, 6 runs (80 atoms): 11 to 22 s each on 16 vCPUs (AMD EPYC, Intel Xeon).", "HSE06 single point, 6 runs (80 atoms): 14 to 39 s each on 16 vCPUs (AMD EPYC, Intel Xeon)."]}